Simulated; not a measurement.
{"series": "Selective deposition: Ru(EtCp)₂ [bis(ethylcyclopentadienyl)ruthenium] on a layer of each inhibitor on bare NiAl(110)", "what_changes": "the inhibitor", "about": "These values are gathered from the members' own records, and the series may have further members that aren't given here. A pair of members is compared in the methods that have both. The methods disagree on it if two put it in opposite orders, each by more than any stated margin, and it's otherwise too close to tell if one is within that margin. Signs are counted likewise. A percentage is null where the mean size is within the margin. Agreement between methods doesn't show that they're right.", "quantities": [{"quantity": "the whole precursor's adsorption energy on the full layer, in eV", "methods_and_checks": ["Plane-wave PAW DFT on slabs in the DFT code. Learned potentials proposed the structures, r²SCAN+rVV10 converged them, and any other method is a single point on those. Energies have no zero-point terms. Each member has the fastest of its searched reactions, by transition-state theory at 250 °C and 10 Pa, so the sort can change along the series. A product can fall back until its by-product leaves, or until a further step uses it up, which is assumed to take a second. An H atom that splits off an arriving molecule on a metal is assumed not to return. The layer is one packing in a small periodic cell, on an ideal slab, and a missing molecule repeats in every cell. A real layer has a range of gaps, and boundaries and dirt, and can spread aside to make room. A co-reactant can also change it, as by hydrolysing a silane's remaining ligands. So these numbers don't say whether a real film grows. No barrier in a layer has been checked against a measurement. Forty cases on layers were searched again, from another seed and with twice the effort. In r²SCAN+rVV10, 76 bound states moved by 0.06 eV on average (5% of the binding), and three were lower by 0.2 to 0.9 eV. 126 reactions' tops moved by 0.15 eV (13% of their mean distance from the gas's level): 12 were lower by 0.2 to 1.3 eV, and 14 higher by 0.2 to 1.0. So the fastest rate at 250 °C moved over a hundredfold on 17 of 75 faces. Both searches share their potentials and their rules for sites, and can miss the same path. These are calculated steps on ideal slabs, and no forecast of whether or where a film grows, even where the methods agree. A rule that we built on such steps called 22 of 50 published cases of selective deposition rightly (44%), where always saying “no selectivity” gets 25."], "members": [{"member": "aniline", "r²SCAN+rVV10": -0.76, "rev-vdW-DF2": -0.69, "optB88-vdW": -1.02}]}, {"quantity": "the energy of the fastest reaction's top on the full layer, from the reactants, in eV", "methods_and_checks": ["Plane-wave PAW DFT on slabs in the DFT code. Learned potentials proposed the structures, r²SCAN+rVV10 converged them, and any other method is a single point on those. Energies have no zero-point terms. Each member has the fastest of its searched reactions, by transition-state theory at 250 °C and 10 Pa, so the sort can change along the series. A product can fall back until its by-product leaves, or until a further step uses it up, which is assumed to take a second. An H atom that splits off an arriving molecule on a metal is assumed not to return. The layer is one packing in a small periodic cell, on an ideal slab, and a missing molecule repeats in every cell. A real layer has a range of gaps, and boundaries and dirt, and can spread aside to make room. A co-reactant can also change it, as by hydrolysing a silane's remaining ligands. So these numbers don't say whether a real film grows. No barrier in a layer has been checked against a measurement. Forty cases on layers were searched again, from another seed and with twice the effort. In r²SCAN+rVV10, 76 bound states moved by 0.06 eV on average (5% of the binding), and three were lower by 0.2 to 0.9 eV. 126 reactions' tops moved by 0.15 eV (13% of their mean distance from the gas's level): 12 were lower by 0.2 to 1.3 eV, and 14 higher by 0.2 to 1.0. So the fastest rate at 250 °C moved over a hundredfold on 17 of 75 faces. Both searches share their potentials and their rules for sites, and can miss the same path. These are calculated steps on ideal slabs, and no forecast of whether or where a film grows, even where the methods agree. A rule that we built on such steps called 22 of 50 published cases of selective deposition rightly (44%), where always saying “no selectivity” gets 25."], "members": [{"member": "aniline", "note": "Ru(EtCp)₂ → C₁₄H₁₇Ru* + H*, by C–H scission. Its top is a constrained structure, and no saddle.", "r²SCAN+rVV10": 3.17, "rev-vdW-DF2": 3.32, "optB88-vdW": 3.02}]}, {"quantity": "the whole precursor's adsorption energy on the layer with one molecule missing, in eV", "methods_and_checks": ["Plane-wave PAW DFT on slabs in the DFT code. Learned potentials proposed the structures, r²SCAN+rVV10 converged them, and any other method is a single point on those. Energies have no zero-point terms. Each member has the fastest of its searched reactions, by transition-state theory at 250 °C and 10 Pa, so the sort can change along the series. A product can fall back until its by-product leaves, or until a further step uses it up, which is assumed to take a second. An H atom that splits off an arriving molecule on a metal is assumed not to return. The layer is one packing in a small periodic cell, on an ideal slab, and a missing molecule repeats in every cell. A real layer has a range of gaps, and boundaries and dirt, and can spread aside to make room. A co-reactant can also change it, as by hydrolysing a silane's remaining ligands. So these numbers don't say whether a real film grows. No barrier in a layer has been checked against a measurement. Forty cases on layers were searched again, from another seed and with twice the effort. In r²SCAN+rVV10, 76 bound states moved by 0.06 eV on average (5% of the binding), and three were lower by 0.2 to 0.9 eV. 126 reactions' tops moved by 0.15 eV (13% of their mean distance from the gas's level): 12 were lower by 0.2 to 1.3 eV, and 14 higher by 0.2 to 1.0. So the fastest rate at 250 °C moved over a hundredfold on 17 of 75 faces. Both searches share their potentials and their rules for sites, and can miss the same path. These are calculated steps on ideal slabs, and no forecast of whether or where a film grows, even where the methods agree. A rule that we built on such steps called 22 of 50 published cases of selective deposition rightly (44%), where always saying “no selectivity” gets 25."], "members": [{"member": "aniline", "r²SCAN+rVV10": -0.86, "rev-vdW-DF2": -0.77, "optB88-vdW": -1.08}]}, {"quantity": "the energy of the fastest reaction's top on the layer with one molecule missing, from the reactants, in eV", "methods_and_checks": ["Plane-wave PAW DFT on slabs in the DFT code. Learned potentials proposed the structures, r²SCAN+rVV10 converged them, and any other method is a single point on those. Energies have no zero-point terms. Each member has the fastest of its searched reactions, by transition-state theory at 250 °C and 10 Pa, so the sort can change along the series. A product can fall back until its by-product leaves, or until a further step uses it up, which is assumed to take a second. An H atom that splits off an arriving molecule on a metal is assumed not to return. The layer is one packing in a small periodic cell, on an ideal slab, and a missing molecule repeats in every cell. A real layer has a range of gaps, and boundaries and dirt, and can spread aside to make room. A co-reactant can also change it, as by hydrolysing a silane's remaining ligands. So these numbers don't say whether a real film grows. No barrier in a layer has been checked against a measurement. Forty cases on layers were searched again, from another seed and with twice the effort. In r²SCAN+rVV10, 76 bound states moved by 0.06 eV on average (5% of the binding), and three were lower by 0.2 to 0.9 eV. 126 reactions' tops moved by 0.15 eV (13% of their mean distance from the gas's level): 12 were lower by 0.2 to 1.3 eV, and 14 higher by 0.2 to 1.0. So the fastest rate at 250 °C moved over a hundredfold on 17 of 75 faces. Both searches share their potentials and their rules for sites, and can miss the same path. These are calculated steps on ideal slabs, and no forecast of whether or where a film grows, even where the methods agree. A rule that we built on such steps called 22 of 50 published cases of selective deposition rightly (44%), where always saying “no selectivity” gets 25."], "members": [{"member": "aniline", "note": "Ru(EtCp)₂ → C₁₄H₁₇Ru* + H*, by C–H scission.", "r²SCAN+rVV10": 1.15, "rev-vdW-DF2": 1.25, "optB88-vdW": 0.93}]}]}